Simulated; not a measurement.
{"reaction": "AlF3 + AlH(CH3)2 → AlHF2 + Al(CH3)2F", "what": "Exchange of ligands in the gas: F on Al changes places with H on the Al of AlH(CH3)2.", "about": "One reaction of two uncharged molecules in the gas. The first is a precursor for atomic layer or chemical vapour deposition, a fragment of one or the product of its earlier exchanges, and the other a co-reactant, etchant, by-product or radical that it may meet. Such reactions run where doses overlap, and are only analogues of those on a surface. The reaction was listed by rule, so the same pair may react faster in another way, and its molecules may never have been made. Each is taken as a monomer, though some, such as BH3 and many of Al's, dimerise. Formulas show which atoms are joined, and no multiple bonds.", "method": {"program": "PySCF 2.15.1, in Gaussian basis sets with density fitting. Elements beyond Kr have scalar-relativistic core potentials, and lighter ones no relativity.", "search": "The learned potential OrbMol-v2 searched each molecule's shapes, conformers and spins. It sought the path from random guesses with the bonds half made, and by drawing the free molecules together, and followed each saddle down on both sides. Isomers of one complex are taken to interconvert freely.", "structures": "The lowest few forms of each molecule and the lowest path's saddles were relaxed in ωB97X-D3(BJ), in def2-TZVP with def2-SVP on C and H. So were that path's intermediates, and the reactants' complex and the deepest one where the potential binds them by over 34 kJ/mol, in one whole spin. That functional also gave the harmonic vibrations (by finite differences), the dipoles, the Mayer bond orders and the Hirshfeld charges, whose free atoms are spherical, spin-restricted Hartree–Fock ones.", "energies": "Single points on those structures in def2-TZVPD, with no counterpoise correction. ωB97M-V is the main method, and each molecule has the spin that is lowest in it. Open shells are unrestricted, and so is a singlet saddle, pair's complex or molecule with a partly filled d shell, where ωB97X-D3(BJ) finds that lower. Those states were tested for stability only in that functional, from which the others start. The d⁰ molecules of Cr, Ru and Os were tested too, unless a doubt says otherwise, but are taken as open shells only where all four functionals prefer that by 8 kJ/mol or more, since exact exchange favours it. Other singlet molecules are restricted and untested. r²SCAN has no exact exchange, and usually puts barriers too low. Spin–orbit coupling is left out, but for the levels of free O, OH and halogen atoms, which are from separate first-order PBE0 runs in our DFT code.", "CCSD(T)": "On restricted Hartree–Fock orbitals with a frozen core, in def2-TZVPP, plus MP2's change on going to def2-QZVPP. It isn't extrapolated to a complete basis. Transition metals' outer s and p shells, and the d shells of Ga to Br and In to I, are correlated in these valence bases with no counterpoise correction, which overbinds their saddles and complexes (by up to 26 kJ/mol, or 39%, in a few tests in MP2).", "thermal_terms": "Ideal gases at 1 bar, of rigid rotors with unscaled harmonic vibrations, each in one conformer. The entropy of modes under about 100 cm⁻¹ is damped by Grimme's formula. All the methods share these terms.", "rates": "Transition-state theory from the free reactants over each saddle, with Eckart's tunnelling. That is in series with their meeting, as hard spheres 5 Å across, and with the products' parting, by detailed balance with such a meeting (or for a single product, with its falling apart at kT/h). They're forward rates, in the limit of high pressure, with any complex in a steady state. An error of 10 kJ/mol changes one eightfold at 300 °C. The shared entropies' error can be tenfold too, and isn't in the spread."}, "known_errors": ["Against measurements on small molecules, ωB97M-V missed three of our five marks. Its reaction enthalpies are off by 7 kJ/mol on average (8%) in 27 cases with no transition metal, which passed, and by 20 (24%) in 14 with one, which missed. Its 16 rates of abstraction are off threefold on average, which passed. Its 12 other rates are off twentyfold, and their changes between like cases by 106%, which missed. The worst are its only two of transition metals: Ti(NMe2)4 with NH3 is ten million times too slow, for no known reason, and Fe(CO)4 with H2, which changes spin, 20,000 times too fast. Its 20 activation energies are off by 7 kJ/mol (42%), which missed. In that order CCSD(T), which lacks that Ti case, is off by 6%, 16%, elevenfold, eightfold and 21%. Four more cases have no calculated rate. Nearly all the rates are of silanes and germanes, and none is of Mo, W, Ru, Rh or Ir, nor of an exchange between centres, a silylation, an addition to an oxo or a transfer of O.", "In 47 random cases with a rate, most of them small, a separate search from other random starts gave one over ten times higher in 1 (2%), by 300,000 times, and over ten times lower in 2.", "DFT refines only the potential's lowest saddle for a stage, unless that fails. "], "molecules": {"AlF3": {"spin": "singlet", "reacting_bonds": ["Al–F 1.64 Å, order 1.15"], "charges_e": ["Al +0.86"], "dipole_D": 0.0, "symmetry_number": 6}, "AlH(CH3)2": {"spin": "singlet", "reacting_bonds": ["Al–H 1.59 Å, order 0.94"], "charges_e": ["Al +0.55"], "dipole_D": 0.75, "symmetry_number": 2}, "AlHF2": {"spin": "singlet", "reacting_bonds": ["Al–H 1.56 Å, order 0.97"], "charges_e": ["Al +0.72"], "dipole_D": 1.37, "symmetry_number": 2}, "Al(CH3)2F": {"spin": "singlet", "reacting_bonds": ["Al–F 1.67 Å, order 1.06"], "charges_e": ["Al +0.65"], "dipole_D": 1.97, "symmetry_number": 2}}, "reaction_enthalpy_at_298_K_kJ_mol": {"ωB97M-V": -33.2, "PW6B95-D3(BJ)": -32.8, "PBE0-D3(BJ)": -31.5, "r²SCAN-D4": -30.3, "CCSD(T)": -28.7, "range": "4.5 kJ/mol, 14% of their mean size", "signs": "agree"}, "of_which_zero_point_kJ_mol": 0.8, "reaction_entropy_at_298_K_J_mol_K": 10.4, "ωB97M-V_reaction_free_energy_at_1_bar_kJ_mol": {"100 °C": -37.1, "200 °C": -38.1, "300 °C": -39.1, "400 °C": -40.1}, "paths": [{"whole_spin": "singlet", "tries": 64, "path": "The lowest found. A lower one may exist.", "stages": [{"no_barrier": "On the potential the free reactants can fall together into an intermediate with both the old and the new bonds with no barrier. ωB97X-D3(BJ) single points at 23 places on that approach, from +1 to -200 kJ/mol over those molecules in their lowest spins, show none over 4 kJ/mol, though one between two of them wouldn't show, and that functional and basis tend to bind more than ωB97M-V does."}, {"no_barrier": "On the potential the free products can fall together into an intermediate with both the old and the new bonds with no barrier. ωB97X-D3(BJ) single points at 21 places on that approach, from +1 to -167 kJ/mol over those molecules in their lowest spins, show none over 4 kJ/mol, though one between two of them wouldn't show, and that functional and basis tend to bind more than ωB97M-V does."}], "lowest_complexes_found": [{"what": "the products' complex", "enthalpy_over_the_free_reactants_at_298_K_kJ_mol": {"ωB97M-V": -221.5, "PW6B95-D3(BJ)": -222.4, "PBE0-D3(BJ)": -217.4, "r²SCAN-D4": -225.9, "range": "8.5 kJ/mol, 4% of their mean size", "signs": "agree"}, "entropy_at_298_K_J_mol_K": -170.9, "parting": ["Al–F 1.80 Å, order 0.63", "Al–H 3.87 Å, order 0.00"], "forming": ["Al–H 1.56 Å, order 0.97", "Al–F 1.86 Å, order 0.52"], "other_bonds_between_the_two": ["F–Al 1.86 Å, order 0.52"], "charge_on_the_first_reactants_atoms_e": -0.08}, {"what": "an intermediate with both the old and the new bonds", "enthalpy_over_the_free_reactants_at_298_K_kJ_mol": {"ωB97M-V": -173.1, "PW6B95-D3(BJ)": -178.8, "PBE0-D3(BJ)": -177.4, "r²SCAN-D4": -183.1, "range": "10.0 kJ/mol, 6% of their mean size", "signs": "agree"}, "entropy_at_298_K_J_mol_K": -165.7, "parting": ["Al–F 1.79 Å, order 0.64", "Al–H 1.81 Å, order 0.41"], "forming": ["Al–H 1.68 Å, order 0.55", "Al–F 1.86 Å, order 0.52"], "other_bonds_between_the_two": ["Al–Al 2.67 Å, order 0.18"], "charge_on_the_first_reactants_atoms_e": -0.13}, {"what": "the reactants' complex", "enthalpy_over_the_free_reactants_at_298_K_kJ_mol": {"ωB97M-V": -157.4, "PW6B95-D3(BJ)": -160.5, "PBE0-D3(BJ)": -160.2, "r²SCAN-D4": -167.1, "range": "9.7 kJ/mol, 6% of their mean size", "signs": "agree"}, "entropy_at_298_K_J_mol_K": -171.7, "parting": ["Al–F 1.78 Å, order 0.63", "Al–H 1.58 Å, order 0.96"], "forming": ["Al–H 3.70 Å, order 0.00", "Al–F 1.84 Å, order 0.54"], "other_bonds_between_the_two": ["Al–Al 2.66 Å, order 0.14", "Al–C 2.05 Å, order 0.71"], "charge_on_the_first_reactants_atoms_e": -0.17}]}], "rates": {"no_saddle": "The methods enter only by the reaction's free energy, so their agreement says nothing of the rate's error.", "°C": [100, 200, 300, 400], "log10_rate_constant_cm3_per_molecule_and_s": {"hard spheres": [-9.4, -9.4, -9.3, -9.3]}, "ωB97M-V_log10_chance_per_collision": [0.0, 0.0, 0.0, 0.0], "ωB97M-V_limited_at_300_°C_by": "the reactants' meeting, so this is only a ceiling, and the need to line up can make the real rate far lower"}, "doubts": ["Some of these results are doubtful; see the notes after them."], "notes_on_the_results": {"doubts": ["At 100 °C and 1 bar a complex's free energy in ωB97M-V is 120 kJ/mol under both the free reactants' and the products'. So once collisions have cooled it the pair can be held there, and the products may come far more slowly than this rate, which counts only free reactants."]}, "run_times": ["search over shapes, conformers and spins, with the learned potential OrbMol-v2, 4 runs (4 to 10 atoms): 13 to 19 s each on 4 vCPUs (AMD EPYC).", "ωB97X-D3(BJ) relaxations and vibrations, and single points in four functionals, in PySCF, 4 runs (4 to 10 atoms): 39 to 127 s each on 4 vCPUs (AMD EPYC).", "search for a reaction's path, with the learned potential OrbMol-v2 (14 atoms): 204 s on 16 vCPUs (Intel Xeon).", "ωB97X-D3(BJ) single points along a path, in PySCF, 2 runs (14 atoms): 151 to 233 s each on 8 vCPUs (AMD EPYC, Intel Xeon).", "ωB97X-D3(BJ) relaxation of a complex, its vibrations, and single points in four functionals, in PySCF, 3 runs (14 atoms): 450 to 565 s each on 8 vCPUs (Intel Xeon).", "CCSD(T) in a triple-zeta basis, and MP2 in that and a quadruple-zeta one, in PySCF, 3 runs (4 to 10 atoms): 38 to 158 s each on 4 vCPUs (AMD EPYC).", "CCSD(T) in a triple-zeta basis, and MP2 in that and a quadruple-zeta one, in PySCF (10 atoms): 176 s on 8 vCPUs (AMD EPYC)."]}